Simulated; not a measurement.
{"formula": "GaSbO3", "space_group": "Pcca", "property": "effective masses", "method": {"name": "r²SCAN without spin–orbit coupling or phonons, as the bare bands' conductivity masses, averaged over each edge's carriers at 300 K", "program": "The DFT code and BoltzTraP2 26.3.1", "known_error": "In our tests against HSE06 with spin–orbit coupling, r²SCAN's mean masses were 8% off for the electrons of 12 semiconductors and 13% off for the holes of nine, which were mostly too light."}, "notes": ["A carrier's mass is the harmonic mean over directions.", "The distance to the next band is the least at one k-point, among the states within 0.1 eV of the edge.", "Coordinates of k are in the reciprocal axes of the conventional cell.", "The remaining notes are on the crystal's structure and ground state.", "The gap in r²SCAN is typically 20 to 30% too narrow, by our tests."], "structure": {"cell": {"a": 5.338, "b": 5.042, "c": 9.947}, "sites": [["Ga", "4d", 0.25, 0, 0.142], ["Sb", "4e", 0.25, 0.5, 0.3973], ["O", "4c", 0, 0.1274, 0.25], ["O", "8f", 0.0929, 0.2726, 0.5441]], "relaxed_in": "r²SCAN", "starting_structure": "a guess, made by putting other elements into another crystal's structure, and relaxing or resizing it with learned potentials"}, "values": {"electron_mass_mₑ": 0.39, "electron_masses_by_direction_mₑ": {"along a": 0.36, "along b": 0.38, "along c": 0.43}, "electron_density_of_states_mass_mₑ": 0.38, "effective_density_of_conduction_states_at_300_K_per_cm3": 6e+18, "conduction_bottom_at": "zone-boundary point k = (0, 0.5, 0)", "distance_to_the_next_conduction_band_eV": 1.51, "hole_mass_mₑ": 1.2, "hole_masses_by_direction_mₑ": {"along a": 0.6, "along b": 2.0, "along c": 2.4}, "hole_density_of_states_mass_mₑ": 1.3, "effective_density_of_valence_states_at_300_K_per_cm3": 3.8e+19, "valence_top_at": "zone-boundary point k = (0, 0.5, 0)", "distance_to_the_next_valence_band_eV": 0.09}, "ground_state": {"method": "r²SCAN", "program": "dft", "energy_above_hull_meV_per_atom": 66, "magnetic_order": "none"}, "run_times": {"this_property": ["r²SCAN single point with band energies, 6 runs (20 atoms, 36 k-points): from 9 s (bands at 42 k-points) to 18 s (bands at 320 k-points) on 16 vCPUs (AMD EPYC), summing to 75 s.", "BoltzTraP2, band interpolation and Boltzmann transport (20 atoms, 3 bands, 425 irreducible k-points): 9 s on 4 vCPUs (Intel Xeon).", "Together these used 21 vCPU-minutes."]}}